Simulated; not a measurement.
{"material": "I4/mmm VNi₃(001) on Pbca ZnSb(100)", "family": "metals on semiconductors and insulators", "design": {"substrate": "ZnSb", "film": "VNi3", "fit": 1}, "method": "One abrupt interface between two stoichiometric slabs in vacuum, at 0 K, with the film strained to the substrate. Indices are on the axes of each space group's standard setting. Each crystal was relaxed beforehand in r²SCAN+rVV10 in VASP. The learned potential PET-MAD ranked its faces and endings, and with D3 chose the arrangement, and but for magnetic metals and some other magnets set the film's thinning and inner displacements and each slab's far face, which DFT holds as they are. r²SCAN+rVV10 in our DFT code (PAW, 480 eV, dipole correction) relaxed up to 6 Å on each side of the interface, and the same atoms of each slab alone, for up to three pairs of endings. The values are those of the pair with the highest work of separation less the cost of its two cuts, which is the potential's less what the bare slabs gain in DFT. Band edges are those of the unstrained bulk crystals in HSE06, plus any spin–orbit shift, lined up by the atoms' potentials in each slab's middle, and followed to the interface along any field there. The spin–orbit shifts of ZnSb are from r²SCAN in VASP.", "check_against_measurements": {"summary": "The barriers were compared with published measurements on 249 pairs, whatever face was measured and with a pair's two barriers related by its measured gap, and were 0.45 eV off for electrons and 0.53 for holes (root mean square), with the largest misses on wide gaps. Their differences between two substrates under one metal beat predicting none, though for electrons only narrowly without the gaps of over 5 eV, but those between two metals on one substrate didn't: they were 0.44 eV off against 0.38, though 70% of those measured at 0.2 eV or more had the right sign. The works were compared with those of 62 pairs, mostly from liquid drops on ceramics or glass and then raised by 28% (the median by which the solid metals' calculated surface energies exceed their liquids' measured surface tensions), and were 0.76 J/m² too high on average, most of all on nitrides, SiC and diamond, and their differences were worse than predicting none (1.04 against 0.54 J/m²). The dipole is unchecked. Where two metals' barriers were calculated to differ by 0.65 eV or more, the measured difference was typically a third of that, so a ranking of metals is the calculation's, and may not hold in real contacts. The 25 electron barriers that were calculated at 0.6 eV or less, with 1.5 eV or more for holes, were 0.5 eV too low on average. About a fifth of the library was added after this comparison: most of its magnets, ordered alloys and semimetals, every crystal of over 24 atoms, and those with Pr, Nd or a noble gas. Eleven electron barriers with those metals, seven of them Cr's, were then 0.77 eV off, or 0.43 without Cr on BN, which was 2.2 eV too low. Three more were stopped unfinished.", "properties": {"electron barrier": {"bar": "missed, with an error in a change of substrate of 0.63 eV, against a bar of 0.40 and 1.31 for predicting no change", "least_change_taken_as_resolved": "0.65 eV"}, "hole barrier": {"bar": "missed, with an error in a change of substrate of 0.80 eV, against a bar of 0.40 and 1.71 for predicting no change", "least_change_taken_as_resolved": "0.8 eV"}}, "failed": {"a barrier's change between two metals on one substrate": "an error of 0.44 eV, against a bar of 0.40 and 0.38 for predicting no change", "work of separation": "an error in a change of 1.04 J/m², against a bar of 0.45 and 0.54 for predicting no change"}}, "known_limit": "Against measurements of liquid metals on crystals with a gap, this method's works of separation did worse than predicting no change. They are those of ideal, clean faces, and can be many times the measured ones, above all on diamond, SiC and nitrides.", "warnings": ["Nothing tests how far the two crystals would react in time, or whether this interface could be grown. Other faces, endings or oxygen contents can give very different values."], "caution": "Some of these results are doubtful; see the notes after them.", "substrate": {"formula": "ZnSb", "space_group": "Pbca", "lattice_lengths_A": [6.194, 7.691, 8.097], "face": "(100)", "cells_in_the_ending": 1, "outer_planes_before_relaxing": "Sb₂, Zn₂ at 0.6 Å, Zn₂ at 1.1 Å, Sb₂ at 1.8 Å", "on_the_relaxed_bare_face": "each element's outermost atom lies at a depth of 0.0 Å for Sb and 1.3 Å for Zn", "hse06_gap_eV": 0.57, "r2scan_rvv10_gap_without_spin_orbit_coupling_eV": 0.43, "spin_orbit_coupling_included": true, "bare_ionisation_energy_eV": 4.74, "bare_electron_affinity_eV": 4.16}, "film": {"formula": "VNi3", "space_group": "I4/mmm", "lattice_lengths_A": [3.484, 3.484, 7.109], "face": "(001)", "cells_in_the_ending": 1, "outer_planes_before_relaxing": "Ni₂, VNi at 1.8 Å", "on_the_relaxed_bare_face": "each element's outermost atom lies at a depth of 0.0 Å for Ni and 1.6 Å for V", "note": "The lattice lengths are the unstrained crystal's, and the bare levels the strained film's.", "bare_work_function_eV": 4.58}, "fit": "5 cells of VNi₃(001) on 1 of ZnSb(100), with [2-10] along [010], in 62.3 Å² and 144 atoms; the film is strained by +3.9% and −1.3% in the plane and −1.2% along its normal", "values": {"electron_barrier_eV": 0.29, "hole_barrier_eV": 0.28, "work_of_separation_J_per_m2": 2.88, "shortest_distance_across_A": 2.32, "interface_dipole_eV": 0.12}, "standard_errors": {}, "definitions": {"electron_barrier_eV": "The substrate's conduction edge less the Fermi level.", "hole_barrier_eV": "The Fermi level less the substrate's valence edge.", "work_of_separation_J_per_m2": "The energy to part the interface into two relaxed slabs, with the film still strained.", "shortest_distance_across_A": "The shortest distance between an atom of the substrate and one of the film.", "interface_dipole_eV": "How far joining raises the film's levels against the substrate's, from where a common vacuum level puts them."}, "search": ["the learned potential PET-MAD, with D3's dispersion, relaxed 32 placings of 2 pairs of endings, and has a work of separation of 2.82 J/m² for this one", "ZnSb ends, before relaxing and in one cell of its face, in Sb₂, Zn₂ at 0.6 Å, Zn₂ at 1.1 Å, Sb₂ at 1.8 Å", "VNi₃ ends, before relaxing and in one cell of its face, in Ni₂, VNi at 1.8 Å"], "other_endings": ["in the same DFT with VNi₃ ending in VNi, Ni₂ at 1.8 Å, which ranks 0.35 J/m² behind: electron barrier 0.55 eV, hole barrier 0.02 eV, dipole +0.14 eV and work of separation 2.55 J/m², with a bare work function of 4.85 eV for VNi₃ and Ni–Zn nearest across (its joined cell's furthest atom, of Zn, moved 1.33 Å; less sure, for charge in r²SCAN's own bands and a rearranged joined cell)"], "bonding": "shortest distance across 2.32 Å (Ni–Zn, the film's atom first); contacts within 1.17 times their covalent radii and 0.7 Å of both atoms' shortest: Ni–Zn 25.7 per nm² at 2.32–2.70 Å, Ni–Sb 19.3 per nm² at 2.44–2.83 Å", "structure": {"cell_A": [[7.692, 0.0, 0.0], [0.0, 8.097, 0.0], [0.0, 0.0, 51.2]], "symbols": "Sb Sb Zn Zn Zn Zn Sb Sb Sb Sb Zn Zn Zn Zn Sb Sb Sb Sb Zn Zn Zn Zn Sb Sb Sb Sb Zn Zn Zn Zn Sb Sb Sb Sb Zn Zn Zn Zn Sb Sb Sb Sb Zn Zn Zn Zn Sb Sb Sb Sb Zn Zn Zn Zn Sb Sb Sb Sb Zn Zn Zn Zn Sb Sb V Ni Ni Ni V Ni Ni Ni V Ni Ni Ni V Ni Ni Ni V Ni Ni Ni V Ni Ni Ni V Ni Ni Ni V Ni Ni Ni V Ni Ni Ni V Ni Ni Ni V Ni Ni Ni V Ni Ni Ni V Ni Ni Ni V Ni Ni Ni V Ni Ni Ni V Ni Ni Ni V Ni Ni Ni V Ni Ni Ni V Ni Ni Ni V Ni Ni Ni", "substrate_atoms": 64, "positions_from_the_learned_potential_A": [[4.52, 4.88, 6.86], [7.01, 0.85, 6.87], [0.89, 2.4, 8.19], [2.95, 6.44, 8.18], [6.51, 5.24, 8.52], [5.02, 1.19, 8.53], [3.3, 3.21, 8.83], [0.54, 7.26, 8.82], [4.5, 7.26, 10.26], [7.04, 3.21, 10.26], [0.8, 1.01, 10.92], [3.04, 5.05, 10.92], [6.89, 7.06, 11.37], [4.65, 3.01, 11.38], [3.21, 0.89, 12.03], [0.64, 4.93, 12.03], [4.49, 4.93, 13.37], [7.05, 0.89, 13.37], [0.81, 3.02, 14.01], [3.04, 7.07, 14.01], [6.88, 5.07, 14.49], [4.65, 1.02, 14.49], [3.21, 3.16, 15.13], [0.64, 7.21, 15.13], [4.49, 7.21, 16.46], [7.05, 3.16, 16.46], [0.81, 1.02, 17.1], [3.04, 5.07, 17.1], [6.88, 7.07, 17.58], [4.65, 3.02, 17.58], [3.21, 0.89, 18.23], [0.64, 4.93, 18.23], [4.49, 4.93, 19.56], [7.05, 0.89, 19.56], [0.81, 3.02, 20.2], [3.04, 7.07, 20.2], [6.88, 5.07, 20.68], [4.65, 1.02, 20.68], [3.21, 3.16, 21.32], [0.64, 7.21, 21.32], [4.49, 7.21, 22.66], [7.05, 3.16, 22.66], [0.81, 1.02, 23.3], [3.04, 5.07, 23.3], [6.88, 7.07, 23.78], [4.65, 3.02, 23.78], [3.21, 0.89, 24.42], [0.64, 4.93, 24.42], [4.4, 5.04, 25.8], [7.2, 0.82, 25.81], [1.0, 2.99, 26.24], [2.79, 7.1, 26.34], [6.83, 5.3, 26.71], [4.83, 1.52, 26.51], [3.23, 3.19, 27.58], [0.56, 7.18, 27.79], [4.61, 6.17, 30.25], [7.02, 3.19, 28.34], [0.44, 1.8, 30.32], [3.52, 3.65, 30.21], [7.37, 7.46, 30.37], [5.78, 2.66, 30.49], [2.99, 0.85, 30.21], [1.02, 4.69, 30.26], [1.26, 4.37, 44.34], [0.49, 1.94, 44.3], [2.03, 2.75, 42.6], [7.41, 3.56, 42.62], [0.49, 1.94, 40.83], [1.26, 4.37, 40.85], [7.41, 3.56, 39.1], [2.03, 2.75, 39.11], [1.26, 4.37, 37.35], [0.49, 1.94, 37.35], [2.03, 2.75, 35.59], [7.42, 3.55, 35.6], [0.49, 1.93, 33.83], [1.29, 4.36, 33.83], [7.39, 3.56, 32.16], [2.01, 2.77, 32.06], [2.8, 1.13, 44.34], [2.03, 6.8, 44.3], [3.57, 7.61, 42.6], [1.26, 0.32, 42.62], [2.03, 6.8, 40.83], [2.8, 1.13, 40.85], [1.26, 0.32, 39.1], [3.57, 7.61, 39.11], [2.8, 1.13, 37.35], [2.03, 6.8, 37.35], [3.57, 7.61, 35.6], [1.27, 0.33, 35.62], [2.04, 6.8, 33.87], [2.78, 1.14, 33.83], [1.27, 0.29, 32.1], [3.6, 7.58, 32.18], [5.88, 2.75, 44.34], [5.11, 0.32, 44.3], [6.65, 1.13, 42.6], [4.34, 1.94, 42.62], [5.11, 0.32, 40.83], [5.88, 2.75, 40.85], [4.34, 1.94, 39.1], [6.64, 1.13, 39.11], [5.88, 2.75, 37.35], [5.11, 0.32, 37.35], [6.65, 1.14, 35.6], [4.33, 1.94, 35.61], [5.11, 0.33, 33.88], [5.85, 2.74, 33.82], [4.31, 1.93, 32.12], [6.64, 1.09, 32.16], [7.42, 7.61, 44.34], [6.65, 5.18, 44.3], [0.49, 5.99, 42.6], [5.88, 6.8, 42.62], [6.64, 5.18, 40.83], [7.42, 7.61, 40.85], [5.87, 6.8, 39.1], [0.49, 5.99, 39.11], [7.41, 7.61, 37.35], [6.64, 5.18, 37.35], [0.5, 5.98, 35.6], [5.87, 6.8, 35.61], [6.63, 5.16, 33.88], [7.44, 7.63, 33.88], [5.92, 6.81, 32.22], [0.47, 6.02, 32.23], [4.34, 5.99, 44.34], [3.57, 3.56, 44.3], [5.11, 4.37, 42.6], [2.8, 5.18, 42.62], [3.57, 3.56, 40.83], [4.34, 5.99, 40.85], [2.8, 5.18, 39.1], [5.11, 4.37, 39.11], [4.34, 5.99, 37.35], [3.57, 3.56, 37.35], [5.1, 4.36, 35.6], [2.8, 5.17, 35.61], [3.56, 3.57, 33.83], [4.33, 5.97, 33.86], [2.81, 5.22, 32.09], [5.11, 4.38, 32.12]], "relaxed_positions_A": [[4.52, 4.88, 6.86], [7.01, 0.85, 6.87], [0.89, 2.4, 8.19], [2.95, 6.44, 8.18], [6.51, 5.24, 8.52], [5.02, 1.19, 8.53], [3.3, 3.21, 8.83], [0.54, 7.26, 8.82], [4.5, 7.26, 10.26], [7.04, 3.21, 10.26], [0.8, 1.01, 10.92], [3.04, 5.05, 10.92], [6.89, 7.06, 11.37], [4.65, 3.01, 11.38], [3.21, 0.89, 12.03], [0.64, 4.93, 12.03], [4.49, 4.93, 13.37], [7.05, 0.89, 13.37], [0.81, 3.02, 14.01], [3.04, 7.07, 14.01], [6.88, 5.07, 14.49], [4.65, 1.02, 14.49], [3.21, 3.16, 15.13], [0.64, 7.21, 15.13], [4.49, 7.21, 16.46], [7.05, 3.16, 16.46], [0.81, 1.02, 17.1], [3.04, 5.07, 17.1], [6.88, 7.07, 17.58], [4.65, 3.02, 17.58], [3.21, 0.89, 18.23], [0.64, 4.93, 18.23], [4.49, 4.93, 19.56], [7.05, 0.89, 19.56], [0.81, 3.02, 20.2], [3.04, 7.07, 20.2], [6.88, 5.07, 20.68], [4.65, 1.02, 20.68], [3.21, 3.16, 21.32], [0.64, 7.21, 21.32], [4.49, 7.21, 22.66], [7.05, 3.16, 22.66], [0.81, 1.02, 23.3], [3.04, 5.07, 23.3], [6.88, 7.07, 23.78], [4.65, 3.02, 23.78], [3.21, 0.89, 24.42], [0.64, 4.93, 24.42], [4.4, 5.03, 25.8], [7.2, 0.8, 25.79], [0.99, 2.99, 26.27], [2.78, 7.07, 26.34], [6.84, 5.26, 26.74], [4.86, 1.51, 26.53], [3.24, 3.18, 27.6], [0.54, 7.18, 27.78], [4.6, 6.19, 30.24], [7.03, 3.16, 28.36], [0.44, 1.8, 30.35], [3.53, 3.66, 30.23], [7.36, 7.46, 30.39], [5.78, 2.68, 30.52], [2.99, 0.87, 30.23], [1.02, 4.68, 30.27], [1.26, 4.38, 44.37], [0.49, 1.95, 44.33], [2.03, 2.76, 42.63], [7.42, 3.57, 42.65], [0.49, 1.95, 40.86], [1.26, 4.38, 40.88], [7.41, 3.57, 39.13], [2.03, 2.76, 39.14], [1.26, 4.38, 37.38], [0.49, 1.95, 37.38], [2.03, 2.76, 35.61], [7.42, 3.56, 35.62], [0.48, 1.94, 33.87], [1.29, 4.37, 33.83], [7.39, 3.58, 32.18], [2.01, 2.78, 32.08], [2.8, 1.14, 44.37], [2.03, 6.81, 44.33], [3.57, 7.62, 42.63], [1.26, 0.33, 42.65], [2.03, 6.81, 40.86], [2.8, 1.14, 40.88], [1.26, 0.33, 39.13], [3.57, 7.62, 39.14], [2.8, 1.14, 37.38], [2.03, 6.81, 37.38], [3.57, 7.62, 35.62], [1.27, 0.34, 35.64], [2.04, 6.81, 33.9], [2.78, 1.16, 33.83], [1.28, 0.29, 32.12], [3.6, 7.59, 32.19], [5.88, 2.76, 44.37], [5.11, 0.33, 44.33], [6.65, 1.14, 42.63], [4.34, 1.95, 42.65], [5.11, 0.33, 40.86], [5.88, 2.76, 40.88], [4.34, 1.95, 39.13], [6.64, 1.14, 39.14], [5.88, 2.76, 37.38], [5.11, 0.33, 37.38], [6.64, 1.15, 35.62], [4.33, 1.96, 35.62], [5.11, 0.33, 33.91], [5.86, 2.75, 33.82], [4.3, 1.92, 32.15], [6.65, 1.1, 32.17], [7.42, 7.62, 44.37], [6.65, 5.19, 44.33], [0.49, 6.0, 42.63], [5.88, 6.81, 42.65], [6.64, 5.19, 40.86], [7.42, 7.62, 40.88], [5.88, 6.81, 39.13], [0.49, 6.0, 39.14], [7.41, 7.62, 37.38], [6.65, 5.19, 37.38], [0.5, 5.99, 35.62], [5.88, 6.81, 35.64], [6.64, 5.18, 33.91], [7.44, 7.64, 33.88], [5.91, 6.81, 32.23], [0.47, 6.02, 32.23], [4.34, 6.0, 44.37], [3.57, 3.57, 44.33], [5.11, 4.38, 42.63], [2.8, 5.19, 42.65], [3.57, 3.57, 40.86], [4.34, 6.0, 40.88], [2.8, 5.19, 39.13], [5.11, 4.38, 39.14], [4.34, 6.0, 37.38], [3.57, 3.57, 37.38], [5.1, 4.37, 35.62], [2.8, 5.18, 35.64], [3.57, 3.58, 33.87], [4.33, 5.98, 33.87], [2.81, 5.24, 32.11], [5.1, 4.41, 32.14]], "largest_force_eV_per_A": 0.018}, "notes_on_the_results": {"warnings": ["The joined cell has rearranged, moving an atom of Sb in ZnSb by 1.7 Å, and another search could end elsewhere.", "The comparison with measurements had no search of the whole zone, and took every spin–orbit shift from r²SCAN, so it doesn't test how the edges of ZnSb are found here."]}, "run_times": ["structure search with the learned potential PET-MAD and D3 (144 atoms): 340 s on 16 vCPUs (AMD EPYC).", "r²SCAN+rVV10 potentials and edges of a bulk crystal in our DFT code (16 atoms): 7 s on 16 vCPUs (AMD EPYC).", "HSE06 band edges of a bulk crystal in our DFT code (16 atoms): 23 s on 16 vCPUs (AMD EPYC).", "r²SCAN+rVV10 relaxation of a slab in our DFT code, 5 runs (64 to 144 atoms): 60 to 424 s each on 16 vCPUs (AMD EPYC).", "r²SCAN+rVV10 single point of a slab in our DFT code, 5 runs (64 to 144 atoms): 104 to 532 s each on 16 vCPUs (AMD EPYC, Intel Xeon).", "HSE06 band edges of ZnSb, at listed points and over the zone, in our DFT code (16 atoms): 21 s on 16 vCPUs (AMD EPYC)."]}